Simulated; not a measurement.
{"material": "Im-3m Ra(100) on P4₁2₁2 TeO₂(100)", "family": "metals on semiconductors and insulators", "design": {"substrate": "TeO2", "film": "Ra", "fit": 1}, "method": "Our DFT code. r²SCAN+rVV10 with PAW at 480 eV and a dipole correction, on two stoichiometric slabs that meet at one interface, in vacuum. A metal's slab is about 12 Å thick, and another's about 18 to 22 Å, or less in the densest crystals. The learned potential PET-MAD, with D3, thins the strained film, relaxes each slab's far face, and searches the placings of a few stored endings. It moves a magnetic metal, and some other magnets, only as a whole, and those thin as a usual metal does. For up to three pairs of endings, DFT then relaxes up to 6 Å on each side of the interface, with the rest of the film rigid, and the same atoms of each slab alone. The values are those of the pair with the highest work of separation less the cost of its two cuts, which is the potential's less what the bare slabs gain in DFT. Band edges are the unstrained bulk crystals' in HSE06, plus spin–orbit shifts from r²SCAN in VASP where an element is as heavy as Cu (in a magnet, only with Se, Br, Te or I). They are lined up by the atoms' potentials in each slab's middle, and followed to the interface along any field there. Where a metal's carriers enter r²SCAN's own bands, they are read just behind the relaxed atoms. The crystals were relaxed once beforehand in VASP's r²SCAN+rVV10, and PET-MAD ranked their faces.", "check_against_measurements": {"summary": "The barriers were compared with published measurements on 249 pairs, whatever face was measured and with a pair's two barriers related by its measured gap, and were 0.45 eV off for electrons and 0.53 for holes (root mean square), with the largest misses on wide gaps. Their differences between two substrates under one metal beat predicting none, though for electrons only narrowly without the gaps of over 5 eV, but those between two metals on one substrate didn't: they were 0.44 eV off against 0.38, though 70% of those measured at 0.2 eV or more had the right sign. The works were compared with those of 62 pairs, mostly from liquid drops on ceramics or glass and then raised by 28% (the median by which the solid metals' calculated surface energies exceed their liquids' measured surface tensions), and were 0.76 J/m² too high on average, most of all on nitrides, SiC and diamond, and their differences were worse than predicting none (1.04 against 0.54 J/m²). The dipole is unchecked. Where two metals' barriers were calculated to differ by 0.65 eV or more, the measured difference was typically a third of that, so a ranking of metals is the calculation's, and may not hold in real contacts. The 25 electron barriers that were calculated at 0.6 eV or less, with 1.5 eV or more for holes, were 0.5 eV too low on average. About a fifth of the library was added after this comparison: most of its magnets, ordered alloys and semimetals, every crystal of over 24 atoms, and those with Pr, Nd or a noble gas. Eleven electron barriers with those metals, seven of them Cr's, were then 0.77 eV off, or 0.43 without Cr on BN, which was 2.2 eV too low. Three more were stopped unfinished.", "properties": {"electron barrier": {"bar": "missed, with an error in a change of substrate of 0.63 eV, against a bar of 0.40 and 1.31 for predicting no change", "least_change_taken_as_resolved": "0.65 eV"}, "hole barrier": {"bar": "missed, with an error in a change of substrate of 0.80 eV, against a bar of 0.40 and 1.71 for predicting no change", "least_change_taken_as_resolved": "0.8 eV"}}, "failed": {"a barrier's change between two metals on one substrate": "an error of 0.44 eV, against a bar of 0.40 and 0.38 for predicting no change", "work of separation": "an error in a change of 1.04 J/m², against a bar of 0.45 and 0.54 for predicting no change"}}, "known_limit": "Against measurements of liquid metals on crystals with a gap, this method's works of separation did worse than predicting no change. They are those of ideal, clean faces, and can be many times the measured ones, above all on diamond, SiC and nitrides.", "no_result": "In the learned potential PET-MAD the two crystals' atoms mix at once, so the search found no abrupt interface.", "run_times": ["HSE06 band edges of a bulk crystal in our DFT code (12 atoms): 10 s on 16 vCPUs (AMD EPYC).", "r²SCAN+rVV10 potentials and edges of a bulk crystal in our DFT code (12 atoms): 5 s on 16 vCPUs (AMD EPYC)."]}